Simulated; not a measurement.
{"series": "Adsorption of SiCl4 on amorphous HfO₂", "what_changes": "how the surface is ended", "about": "These values are gathered from the members' own records, and the series may have further members that aren't given here. A pair of members is compared in the methods that have both. The methods disagree on it if two put it in opposite orders, each by more than any stated margin, and it's otherwise too close to tell if one is within that margin. Signs are counted likewise. A percentage is null where the mean size is within the margin. Agreement between methods doesn't show that they're right.", "quantities": [{"quantity": "adsorption energy, in eV", "methods_and_checks": ["Plane-wave PAW DFT, with one adsorbate in a periodic slab's cell. A learned potential proposed the poses, r²SCAN+rVV10 relaxed the best, and the other functionals took its lowest structure, which they relaxed again on metals and left as it was elsewhere, so another form may be lower in them. Each value is for the lowest structure found in which the adsorbate stays whole, counted from the clean slab and the free adsorbate, and is negative for binding. A member that reacted in every start, or in effect in its lowest structure, is missing. Reactions weren't searched for and no barrier was calculated, so a member with no remark on a lower product may be only metastable too. Members can also differ in their cell, as each one's coverage shows, and unlike surfaces in their slab's thickness and in how fully they're ended."], "members": [{"member": "bare amorphous HfO₂", "note": "0.8 per nm²; Cl bonded to the surface's Hf at 2.66 Å; the search also met a lower product of a reaction, at -3.28 eV in r²SCAN+rVV10; its class is unchecked against measurements", "r²SCAN+rVV10": -1.58, "rev-vdW-DF2": -1.26, "RPBE-D3": -0.96, "HSE06-D3": -1.74, "ωB97M-V": -1.62}, {"member": "amorphous HfO₂ with 6.7 F per nm²", "note": "0.8 per nm²; Cl bonded to the surface's Hf at 3.03 Å, reaching below the outermost atoms; counted from a metastable form of the clean slab; the search also met a lower product of a reaction, at -1.38 eV in r²SCAN+rVV10; its class is unchecked against measurements", "r²SCAN+rVV10": -0.76, "rev-vdW-DF2": -0.6, "RPBE-D3": -0.64, "HSE06-D3": -0.94, "ωB97M-V": -0.83}, {"member": "amorphous HfO₂ with 6.7 OH per nm²", "note": "0.8 per nm²; Cl bonded to the surface's Hf at 2.67 Å, hydrogen-bonded; the search also met a lower product of a reaction, at -2.05 eV in r²SCAN+rVV10; its class is unchecked against measurements", "r²SCAN+rVV10": -1.48, "rev-vdW-DF2": -1.16, "RPBE-D3": -0.89, "HSE06-D3": -1.66, "ωB97M-V": -1.53}], "agreement": {"margin": 0.05, "all methods": {"on_each_member's_sign": {"agree": 3, "disagree": 0}, "on_each_pair's_order": {"agree": 3, "disagree": 0}}, "rev-vdW-DF2 against r²SCAN+rVV10": {"on_each_member's_sign": {"agree": 3, "disagree": 0}, "on_each_pair's_order": {"agree": 3, "disagree": 0}, "mean_difference": 0.267, "mean_absolute_difference_as_percent_of_the_mean_size": 20.9, "mean_absolute_difference_in_changes_between_members_as_percent_of_their_mean_size": 19.5}, "RPBE-D3 against r²SCAN+rVV10": {"on_each_member's_sign": {"agree": 3, "disagree": 0}, "on_each_pair's_order": {"agree": 3, "disagree": 0}, "mean_difference": 0.443, "mean_absolute_difference_as_percent_of_the_mean_size": 34.8, "mean_absolute_difference_in_changes_between_members_as_percent_of_their_mean_size": 61.0}, "HSE06-D3 against r²SCAN+rVV10": {"on_each_member's_sign": {"agree": 3, "disagree": 0}, "on_each_pair's_order": {"agree": 3, "disagree": 0}, "mean_difference": -0.173, "mean_absolute_difference_as_percent_of_the_mean_size": 13.6, "mean_absolute_difference_in_changes_between_members_as_percent_of_their_mean_size": 2.4}, "ωB97M-V against r²SCAN+rVV10": {"on_each_member's_sign": {"agree": 3, "disagree": 0}, "on_each_pair's_order": {"agree": 3, "disagree": 0}, "mean_difference": -0.0533, "mean_absolute_difference_as_percent_of_the_mean_size": 4.2, "mean_absolute_difference_in_changes_between_members_as_percent_of_their_mean_size": 3.7}}}]}